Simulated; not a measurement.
{"material": "P6/mmm ScB₂(10-11) on P6₃/mmc Zr₂N₂S(0001)", "family": "metals on semiconductors and insulators", "design": {"substrate": "Zr2N2S", "film": "ScB2", "fit": 1}, "method": "One abrupt interface between two stoichiometric slabs in vacuum, at 0 K, with the film strained to the substrate. Indices are on the axes of each space group's standard setting. Each crystal was relaxed beforehand in r²SCAN+rVV10 in VASP. The learned potential PET-MAD ranked its faces and endings, and with D3 chose the arrangement, and but for magnetic metals and some other magnets set the film's thinning and inner displacements and each slab's far face, which DFT holds as they are. r²SCAN+rVV10 in our DFT code (PAW, 480 eV, dipole correction) relaxed up to 6 Å on each side of the interface, and the same atoms of each slab alone, for up to three pairs of endings. The values are those of the pair with the highest work of separation less the cost of its two cuts, which is the potential's less what the bare slabs gain in DFT. Band edges are those of the unstrained bulk crystals in HSE06, plus any spin–orbit shift from r²SCAN in VASP, lined up by the atoms' potentials in each slab's middle, and followed to the interface along any field there.", "check_against_measurements": {"summary": "The barriers were compared with published measurements on 249 pairs, whatever face was measured and with a pair's two barriers related by its measured gap, and were 0.45 eV off for electrons and 0.53 for holes (root mean square), with the largest misses on wide gaps. Their differences between two substrates under one metal beat predicting none, though for electrons only narrowly without the gaps of over 5 eV, but those between two metals on one substrate didn't: they were 0.44 eV off against 0.38, though 70% of those measured at 0.2 eV or more had the right sign. The works were compared with those of 62 pairs, mostly from liquid drops on ceramics or glass and then raised by 28% (the median by which the solid metals' calculated surface energies exceed their liquids' measured surface tensions), and were 0.76 J/m² too high on average, most of all on nitrides, SiC and diamond, and their differences were worse than predicting none (1.04 against 0.54 J/m²). The dipole is unchecked. Where two metals' barriers were calculated to differ by 0.65 eV or more, the measured difference was typically a third of that, so a ranking of metals is the calculation's, and may not hold in real contacts. The 25 electron barriers that were calculated at 0.6 eV or less, with 1.5 eV or more for holes, were 0.5 eV too low on average. About a fifth of the library was added after this comparison: most of its magnets, ordered alloys and semimetals, every crystal of over 24 atoms, and those with Pr, Nd or a noble gas. Eleven electron barriers with those metals, seven of them Cr's, were then 0.77 eV off, or 0.43 without Cr on BN, which was 2.2 eV too low. Three more were stopped unfinished.", "properties": {"electron barrier": {"bar": "missed, with an error in a change of substrate of 0.63 eV, against a bar of 0.40 and 1.31 for predicting no change", "least_change_taken_as_resolved": "0.65 eV"}, "hole barrier": {"bar": "missed, with an error in a change of substrate of 0.80 eV, against a bar of 0.40 and 1.71 for predicting no change", "least_change_taken_as_resolved": "0.8 eV"}}, "failed": {"a barrier's change between two metals on one substrate": "an error of 0.44 eV, against a bar of 0.40 and 0.38 for predicting no change", "work of separation": "an error in a change of 1.04 J/m², against a bar of 0.45 and 0.54 for predicting no change"}}, "known_limit": "Against measurements of liquid metals on crystals with a gap, this method's works of separation did worse than predicting no change. They are those of ideal, clean faces, and can be many times the measured ones, above all on diamond, SiC and nitrides.", "warnings": ["Nothing tests how far the two crystals would react in time, or whether this interface could be grown. Other faces, endings or oxygen contents can give very different values."], "caution": "Some of these results are doubtful; see the notes after them.", "substrate": {"formula": "Zr2N2S", "space_group": "P6_3/mmc", "lattice_lengths_A": [3.612, 3.612, 12.842], "face": "(0001)", "cells_in_the_ending": 1, "outer_planes_before_relaxing": "N, Zr at 0.4 Å, S at 2.3 Å", "on_the_relaxed_bare_face": "each element's outermost atom lies at a depth of 0.0 Å for N, 0.5 Å for Zr and 2.4 Å for S", "hse06_gap_eV": 1.43, "r2scan_rvv10_gap_without_spin_orbit_coupling_eV": 0.88, "spin_orbit_coupling_included": true, "bare_ionisation_energy_eV": 5.73, "bare_electron_affinity_eV": 4.3}, "film": {"formula": "ScB2", "space_group": "P6/mmm", "lattice_lengths_A": [3.143, 3.143, 3.53], "face": "(10-11)", "cells_in_the_ending": 1, "outer_planes_before_relaxing": "B, Sc at 0.4 Å, B at 0.7 Å, B at 2.2 Å", "on_the_relaxed_bare_face": "each element's outermost atom lies at a depth of 0.0 Å for B and 0.1 Å for Sc", "note": "The lattice lengths are the unstrained crystal's, and the bare levels the strained film's.", "bare_work_function_eV": 3.8}, "fit": "4 cells of ScB₂(10-11) on 5 of Zr₂N₂S(0001), with [1-210] along [1-100], in 56.5 Å² and 172 atoms; the film is strained by +1.3% and −0.5% in the plane and +0.0% along its normal", "values": {"electron_barrier_eV": -0.07, "hole_barrier_eV": 1.5, "work_of_separation_J_per_m2": 2.33, "shortest_distance_across_A": 1.47, "interface_dipole_eV": -0.43}, "standard_errors": {"electron_barrier_eV": 0.2, "hole_barrier_eV": 0.2, "interface_dipole_eV": 0.2}, "definitions": {"electron_barrier_eV": "The substrate's conduction edge less the Fermi level.", "hole_barrier_eV": "The Fermi level less the substrate's valence edge.", "work_of_separation_J_per_m2": "The energy to part the interface into two relaxed slabs, with the film still strained.", "shortest_distance_across_A": "The shortest distance between an atom of the substrate and one of the film.", "interface_dipole_eV": "How far joining raises the film's levels against the substrate's, from where a common vacuum level puts them.", "standard_errors": "Rough allowances for tied endings, a field in a slab, charge in r²SCAN's bands or a semimetal's gap on the k-mesh. They aren't statistical, and leave out the method's own error."}, "search": ["the learned potential PET-MAD, with D3's dispersion, relaxed 32 placings, and has a work of separation of 2.79 J/m² for this one", "Zr₂N₂S ends, before relaxing and in one cell of its face, in N, Zr at 0.4 Å, S at 2.3 Å", "ScB₂ ends, before relaxing and in one cell of its face, in B, Sc at 0.4 Å, B at 0.7 Å, B at 2.2 Å"], "other_endings": [], "bonding": "shortest distance across 1.47 Å (B–N, the film's atom first); contacts within 1.17 times their covalent radii and 0.7 Å of both atoms' shortest: B–N 5.3 per nm² at 1.47–1.58 Å, Sc–N 5.3 per nm² at 2.15–2.25 Å, B–Zr 8.9 per nm² at 2.39–2.91 Å, Sc–Zr 1.8 per nm² at 2.86 Å", "structure": {"cell_A": [[0.0, 6.256, 0.0], [-9.029, -3.128, 0.0], [0.0, 0.0, 50.4]], "symbols": "N Zr S Zr N N Zr S Zr N N Zr S Zr N N Zr S Zr N N Zr S Zr N N Zr S Zr N N Zr S Zr N N Zr S Zr N N Zr S Zr N N Zr S Zr N N Zr S Zr N N Zr S Zr N N Zr S Zr N N Zr S Zr N N Zr S Zr N N Zr S Zr N N Zr S Zr N N Zr S Zr N N Zr S Zr N N Zr S Zr N B Sc B B Sc B B Sc B B Sc B B Sc B B Sc B B Sc B B Sc B B Sc B B Sc B B Sc B B Sc B B Sc B B Sc B B Sc B B Sc B B Sc B B Sc B B Sc B B Sc B B Sc B B Sc B B Sc B B Sc B", "substrate_atoms": 100, "positions_from_the_learned_potential_A": [[-5.42, 1.05, 6.74], [-7.22, 2.09, 7.28], [-7.22, 0.0, 9.15], [-7.23, 2.09, 11.05], [-5.42, 1.04, 11.48], [-7.22, 2.09, 13.22], [-5.42, 1.04, 13.67], [-7.22, -0.0, 15.56], [-5.42, 1.04, 17.46], [-7.22, 2.09, 17.9], [-5.42, 1.04, 19.64], [-7.22, 2.09, 20.09], [-7.22, -0.0, 21.98], [-7.22, 2.09, 23.88], [-5.42, 1.04, 24.32], [-7.22, 2.07, 26.08], [-5.39, 1.05, 26.5], [-7.15, 0.2, 28.67], [-5.8, 1.72, 30.53], [-7.67, 2.68, 30.78], [-1.8, 1.05, 6.74], [-3.61, 2.09, 7.28], [-3.61, 0.0, 9.15], [-3.61, 2.09, 11.05], [-1.81, 1.04, 11.48], [-3.61, 2.09, 13.22], [-1.81, 1.04, 13.67], [-3.61, -0.0, 15.56], [-1.81, 1.04, 17.46], [-3.61, 2.09, 17.9], [-1.81, 1.04, 19.64], [-3.61, 2.09, 20.09], [-3.61, -0.0, 21.98], [-3.61, 2.09, 23.88], [-1.81, 1.04, 24.32], [-3.6, 2.09, 26.09], [-1.8, 1.01, 26.49], [-3.6, -0.11, 28.38], [-1.77, 0.96, 30.37], [-3.54, 1.89, 30.61], [-3.61, 4.18, 6.74], [-5.42, -1.04, 7.28], [-5.42, 3.13, 9.15], [-5.42, -1.04, 11.05], [-3.61, 4.17, 11.48], [-5.42, -1.04, 13.22], [-3.61, 4.17, 13.67], [-5.42, 3.13, 15.56], [-3.61, 4.17, 17.46], [-5.42, -1.04, 17.9], [-3.61, 4.17, 19.64], [-5.42, -1.04, 20.09], [-5.42, 3.13, 21.98], [-5.42, -1.04, 23.88], [-3.61, 4.17, 24.32], [-5.45, -1.02, 26.07], [-3.63, 4.2, 26.46], [-5.49, 3.24, 28.35], [-3.5, 3.91, 29.92], [-5.05, 3.87, 31.3], [-7.22, -2.08, 6.74], [-9.03, -1.04, 7.28], [-9.03, -3.13, 9.15], [-0.0, 2.09, 11.05], [-7.22, -2.09, 11.48], [0.0, 2.09, 13.22], [-7.22, -2.09, 13.67], [0.0, 0.0, 15.56], [-7.22, -2.09, 17.46], [0.0, 2.09, 17.9], [-7.22, -2.09, 19.64], [0.0, 2.09, 20.09], [0.0, 0.0, 21.98], [0.0, 2.09, 23.88], [-7.22, -2.09, 24.32], [-9.01, -1.03, 26.08], [-7.24, -2.09, 26.47], [-0.1, 0.06, 28.36], [-6.95, -1.53, 30.59], [-0.09, 2.17, 31.34], [-9.03, 1.05, 6.74], [-1.8, 5.22, 7.28], [-1.81, 3.13, 9.15], [-1.81, 5.21, 11.05], [0.0, 4.17, 11.48], [-1.81, 5.21, 13.22], [0.0, 4.17, 13.67], [-1.81, 3.13, 15.56], [0.0, 4.17, 17.46], [-1.81, 5.21, 17.9], [0.0, 4.17, 19.64], [-1.81, 5.21, 20.09], [-1.81, 3.13, 21.98], [-1.81, 5.21, 23.88], [0.0, 4.17, 24.32], [-1.81, 5.19, 26.04], [-0.01, 4.19, 26.47], [-1.65, 3.04, 28.4], [-0.06, 4.39, 30.18], [-2.03, 5.07, 30.97], [-5.63, 0.42, 43.66], [-7.57, 1.99, 43.56], [-5.06, 1.99, 43.21], [-3.88, 1.99, 41.73], [-5.88, 0.43, 41.32], [-7.86, 1.99, 41.03], [-6.76, 1.99, 39.57], [-4.21, 1.99, 39.22], [-6.2, 0.42, 38.87], [-5.08, 0.42, 37.43], [-7.06, 1.99, 37.08], [-4.53, 1.98, 36.72], [-7.94, 0.42, 35.32], [-5.39, 0.42, 34.94], [-7.39, 1.99, 34.58], [-6.19, 1.96, 33.19], [-8.19, 0.42, 32.86], [-5.78, 0.35, 32.5], [-5.63, 3.55, 43.66], [-7.57, -1.14, 43.56], [-5.06, -1.14, 43.21], [-3.88, -1.14, 41.73], [-5.88, 3.55, 41.32], [-7.86, -1.14, 41.03], [-6.76, -1.14, 39.57], [-4.21, -1.14, 39.22], [-6.2, 3.55, 38.87], [-5.08, 3.55, 37.43], [-7.07, -1.14, 37.08], [-4.53, -1.13, 36.71], [-7.93, -2.71, 35.3], [-5.39, 3.55, 34.97], [-7.4, -1.15, 34.61], [-6.33, -1.16, 33.22], [-8.28, -2.76, 32.77], [-5.73, 3.59, 32.59], [-1.12, 1.99, 43.66], [-3.05, 3.55, 43.56], [-0.55, 3.55, 43.21], [-8.39, 0.42, 41.73], [-1.36, 1.99, 41.32], [-3.35, 3.55, 41.03], [-2.24, 3.55, 39.57], [-8.73, 0.43, 39.22], [-1.69, 1.99, 38.87], [-0.57, 1.99, 37.43], [-2.55, 3.56, 37.07], [-0.02, 3.56, 36.73], [-3.41, 1.99, 35.29], [-0.88, 1.99, 34.97], [-2.87, 3.56, 34.57], [-1.74, 3.54, 33.23], [-3.68, 2.02, 32.74], [-1.11, 2.06, 32.52], [-1.12, 5.11, 43.66], [-3.05, 0.43, 43.56], [-0.55, 0.42, 43.21], [-8.39, -2.7, 41.73], [-1.36, 5.12, 41.32], [-3.35, 0.42, 41.03], [-2.24, 0.42, 39.57], [-8.73, -2.7, 39.22], [-1.69, 5.12, 38.87], [-0.57, 5.12, 37.43], [-2.55, 0.43, 37.07], [-0.02, 0.42, 36.72], [-3.41, -1.13, 35.26], [-0.89, 5.13, 34.9], [-2.87, 0.45, 34.54], [-1.71, 0.48, 33.12], [-3.71, -1.11, 32.71], [-1.32, 5.09, 32.36]], "relaxed_positions_A": [[-5.42, 1.05, 6.74], [-7.22, 2.09, 7.28], [-7.22, 0.0, 9.15], [-7.23, 2.09, 11.05], [-5.42, 1.04, 11.48], [-7.22, 2.09, 13.22], [-5.42, 1.04, 13.67], [-7.22, 0.0, 15.56], [-5.42, 1.04, 17.46], [-7.22, 2.09, 17.9], [-5.42, 1.04, 19.64], [-7.22, 2.09, 20.09], [-7.22, 0.0, 21.98], [-7.22, 2.09, 23.88], [-5.42, 1.04, 24.32], [-7.22, 2.07, 26.08], [-5.39, 1.05, 26.52], [-7.12, 0.19, 28.69], [-5.79, 1.73, 30.58], [-7.68, 2.67, 30.85], [-1.8, 1.05, 6.74], [-3.61, 2.09, 7.28], [-3.61, 0.0, 9.15], [-3.61, 2.09, 11.05], [-1.81, 1.04, 11.48], [-3.61, 2.09, 13.22], [-1.81, 1.04, 13.67], [-3.61, 0.0, 15.56], [-1.81, 1.04, 17.46], [-3.61, 2.09, 17.9], [-1.81, 1.04, 19.64], [-3.61, 2.09, 20.09], [-3.61, 0.0, 21.98], [-3.61, 2.09, 23.88], [-1.81, 1.04, 24.32], [-3.61, 2.09, 26.08], [-1.8, 1.02, 26.51], [-3.58, -0.07, 28.38], [-1.77, 0.94, 30.39], [-3.49, 1.93, 30.64], [-3.61, 4.18, 6.74], [-5.42, -1.04, 7.28], [-5.42, 3.13, 9.15], [-5.42, -1.04, 11.05], [-3.61, 4.17, 11.48], [-5.42, -1.04, 13.22], [-3.61, 4.17, 13.67], [-5.42, 3.13, 15.56], [-3.61, 4.17, 17.46], [-5.42, -1.04, 17.9], [-3.61, 4.17, 19.64], [-5.42, -1.04, 20.09], [-5.42, 3.13, 21.98], [-5.42, -1.04, 23.88], [-3.61, 4.17, 24.32], [-5.45, -1.02, 26.07], [-3.62, 4.19, 26.47], [-5.5, 3.25, 28.37], [-3.49, 3.93, 29.94], [-5.02, 3.83, 31.36], [-7.22, -2.08, 6.74], [-9.03, -1.04, 7.28], [-9.03, -3.13, 9.15], [-0.0, 2.09, 11.05], [-7.22, -2.09, 11.48], [0.0, 2.09, 13.22], [-7.22, -2.09, 13.67], [0.0, 0.0, 15.56], [-7.22, -2.09, 17.46], [0.0, 2.09, 17.9], [-7.22, -2.09, 19.64], [0.0, 2.09, 20.09], [0.0, 0.0, 21.98], [0.0, 2.09, 23.88], [-7.22, -2.09, 24.32], [-9.0, -1.03, 26.08], [-7.23, -2.1, 26.49], [-0.07, 0.06, 28.37], [-6.91, -1.54, 30.6], [-0.1, 2.2, 31.36], [-9.03, 1.05, 6.74], [-1.8, 5.22, 7.28], [-1.81, 3.13, 9.15], [-1.81, 5.21, 11.05], [0.0, 4.17, 11.48], [-1.81, 5.21, 13.22], [0.0, 4.17, 13.67], [-1.81, 3.13, 15.56], [0.0, 4.17, 17.46], [-1.81, 5.21, 17.9], [0.0, 4.17, 19.64], [-1.81, 5.21, 20.09], [-1.81, 3.13, 21.98], [-1.81, 5.21, 23.88], [0.0, 4.17, 24.32], [-1.81, 5.19, 26.04], [-0.01, 4.19, 26.48], [-1.66, 3.05, 28.39], [-0.04, 4.34, 30.2], [-2.02, 5.05, 31.0], [-5.68, 0.41, 43.71], [-7.61, 1.98, 43.61], [-5.11, 1.98, 43.26], [-3.92, 1.98, 41.78], [-5.92, 0.42, 41.36], [-7.91, 1.98, 41.08], [-6.8, 1.98, 39.62], [-4.26, 1.98, 39.27], [-6.25, 0.42, 38.91], [-5.13, 0.42, 37.48], [-7.1, 1.98, 37.11], [-4.56, 1.98, 36.77], [-7.96, 0.42, 35.36], [-5.41, 0.41, 34.98], [-7.4, 1.99, 34.62], [-6.19, 1.94, 33.24], [-8.19, 0.41, 32.9], [-5.8, 0.34, 32.52], [-5.68, 3.54, 43.71], [-7.61, -1.15, 43.61], [-5.11, -1.15, 43.26], [-3.92, -1.15, 41.78], [-5.92, 3.55, 41.36], [-7.91, -1.15, 41.08], [-6.8, -1.15, 39.62], [-4.26, -1.14, 39.27], [-6.25, 3.55, 38.91], [-5.13, 3.55, 37.48], [-7.1, -1.15, 37.12], [-4.56, -1.14, 36.76], [-7.96, -2.72, 35.35], [-5.41, 3.54, 34.99], [-7.43, -1.16, 34.65], [-6.35, -1.16, 33.25], [-8.3, -2.75, 32.79], [-5.73, 3.57, 32.63], [-1.16, 1.98, 43.71], [-3.1, 3.55, 43.61], [-0.59, 3.54, 43.26], [-8.44, 0.42, 41.78], [-1.41, 1.98, 41.36], [-3.39, 3.54, 41.08], [-2.29, 3.55, 39.62], [-8.78, 0.42, 39.27], [-1.74, 1.98, 38.91], [-0.61, 1.98, 37.48], [-2.59, 3.55, 37.11], [-0.05, 3.55, 36.77], [-3.43, 1.99, 35.34], [-0.9, 1.98, 34.99], [-2.9, 3.56, 34.61], [-1.75, 3.54, 33.28], [-3.68, 2.03, 32.78], [-1.11, 2.08, 32.56], [-1.16, 5.11, 43.71], [-3.1, 0.42, 43.61], [-0.59, 0.42, 43.26], [-8.44, -2.71, 41.78], [-1.41, 5.11, 41.36], [-3.39, 0.42, 41.08], [-2.29, 0.42, 39.62], [-8.78, -2.71, 39.27], [-1.74, 5.11, 38.91], [-0.61, 5.11, 37.48], [-2.58, 0.42, 37.11], [-0.05, 0.41, 36.76], [-3.44, -1.13, 35.31], [-0.92, 5.12, 34.92], [-2.88, 0.45, 34.58], [-1.72, 0.48, 33.15], [-3.72, -1.11, 32.73], [-1.33, 5.07, 32.39]], "largest_force_eV_per_A": 0.023}, "notes_on_the_results": {"warnings": ["The Fermi level has reached r²SCAN's own conduction band, whose carriers hold it back, so the barriers are less sure. The edges are read just behind the relaxed atoms.", "A negative barrier's size isn't reliable, since the edges were corrected after the charge had settled, and the k-mesh misses the band's extremum. It means that there is little or no barrier, and that the other is about the gap.", "The joined cell has rearranged, moving an atom of N in Zr₂N₂S by 1.6 Å, and another search could end elsewhere."]}, "run_times": ["structure search with the learned potential PET-MAD and D3 (172 atoms): 308 s on 16 vCPUs (AMD EPYC).", "r²SCAN+rVV10 potentials and edges of a bulk crystal in our DFT code (10 atoms): 8 s on 16 vCPUs (AMD EPYC).", "HSE06 band edges of a bulk crystal in our DFT code (10 atoms): 9 s on 16 vCPUs (AMD EPYC).", "r²SCAN+rVV10 relaxation of a slab in our DFT code, 3 runs (72 to 172 atoms): 55 to 690 s each on 16 vCPUs (AMD EPYC, Intel Xeon).", "r²SCAN+rVV10 single point of a slab in our DFT code, 3 runs (72 to 172 atoms): 122 to 926 s each on 16 vCPUs (Intel Xeon)."]}